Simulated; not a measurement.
{"series": "Paramagnetic pairs with Si on a site of B in bulk hexagonal BN, at the charge 0", "what_changes": "its partner (a small v is a vacancy)", "about": "These values are gathered from the members' own records, and the series may have further members that aren't given here. A pair of members is compared in the methods that have both. The methods disagree on it if two put it in opposite orders, each by more than any stated margin, and it's otherwise too close to tell if one is within that margin. Signs are counted likewise. A percentage is null where the mean size is within the margin. Agreement between methods doesn't show that they're right.", "quantities": [{"quantity": "the principal hyperfine coupling of ¹¹B, for the shell and along the axis where it's largest in HSE06, in MHz", "methods_and_checks": ["These are calculated by DFT in VASP, in HSE06, a dielectric-dependent PBE0, r²SCAN and PBEsol, all at HSE06's static structure, with no spin–orbit coupling. Even in the hybrids, a small isotropic part can be off by tens of per cent or more for that reason, as each record's tests on radicals show. Each cell has one k-point. For the same spin density a coupling goes as 1/S. Against measured couplings, HSE06's median error in size was 7% for nuclei other than transition-metal guests' own, which passed our check, and 39% for those, which missed it: d³ and d⁵ ions were too small, and the d⁷ and d⁸ ions of Co, Ni and Cu too large."], "members": [{"member": "Al_B, S = 1/2", "HSE06": -2.57, "DD-PBE0": -2.59, "r²SCAN": -2.57, "PBEsol": -2.34}, {"member": "B_N, S = 1/2", "HSE06": 288.0, "DD-PBE0": 288.0, "r²SCAN": 316.0, "PBEsol": 279.0}], "agreement": {"margin": 1.0, "all methods": {"on_each_member's_sign": {"agree": 2, "disagree": 0}, "on_each_pair's_order": {"agree": 1, "disagree": 0}}, "DD-PBE0 against HSE06": {"on_each_member's_sign": {"agree": 2, "disagree": 0}, "on_each_pair's_order": {"agree": 1, "disagree": 0}, "mean_difference": -0.01, "mean_absolute_difference_as_percent_of_the_mean_size": 0.0, "mean_absolute_difference_in_changes_between_members_as_percent_of_their_mean_size": 0.0}, "r²SCAN against HSE06": {"on_each_member's_sign": {"agree": 2, "disagree": 0}, "on_each_pair's_order": {"agree": 1, "disagree": 0}, "mean_difference": 14.0, "mean_absolute_difference_as_percent_of_the_mean_size": 9.6, "mean_absolute_difference_in_changes_between_members_as_percent_of_their_mean_size": 9.6}, "PBEsol against HSE06": {"on_each_member's_sign": {"agree": 2, "disagree": 0}, "on_each_pair's_order": {"agree": 1, "disagree": 0}, "mean_difference": -4.38, "mean_absolute_difference_as_percent_of_the_mean_size": 3.2, "mean_absolute_difference_in_changes_between_members_as_percent_of_their_mean_size": 3.2}}}, {"quantity": "the principal hyperfine coupling of ¹⁴N, for the shell and along the axis where it's largest in HSE06, in MHz", "methods_and_checks": ["These are calculated by DFT in VASP, in HSE06, a dielectric-dependent PBE0, r²SCAN and PBEsol, all at HSE06's static structure, with no spin–orbit coupling. Even in the hybrids, a small isotropic part can be off by tens of per cent or more for that reason, as each record's tests on radicals show. Each cell has one k-point. For the same spin density a coupling goes as 1/S. Against measured couplings, HSE06's median error in size was 7% for nuclei other than transition-metal guests' own, which passed our check, and 39% for those, which missed it: d³ and d⁵ ions were too small, and the d⁷ and d⁸ ions of Co, Ni and Cu too large."], "members": [{"member": "Al_B, S = 1/2", "HSE06": 26.2, "DD-PBE0": 26.3, "r²SCAN": 28.0, "PBEsol": 24.9}, {"member": "B_N, S = 1/2", "HSE06": 10.2, "DD-PBE0": 10.2, "r²SCAN": 11.5, "PBEsol": 9.26}], "agreement": {"margin": 1.0, "all methods": {"on_each_member's_sign": {"agree": 2, "disagree": 0}, "on_each_pair's_order": {"agree": 1, "disagree": 0}}, "DD-PBE0 against HSE06": {"on_each_member's_sign": {"agree": 2, "disagree": 0}, "on_each_pair's_order": {"agree": 1, "disagree": 0}, "mean_difference": 0.05, "mean_absolute_difference_as_percent_of_the_mean_size": 0.3, "mean_absolute_difference_in_changes_between_members_as_percent_of_their_mean_size": 0.6}, "r²SCAN against HSE06": {"on_each_member's_sign": {"agree": 2, "disagree": 0}, "on_each_pair's_order": {"agree": 1, "disagree": 0}, "mean_difference": 1.55, "mean_absolute_difference_as_percent_of_the_mean_size": 8.5, "mean_absolute_difference_in_changes_between_members_as_percent_of_their_mean_size": 3.1}, "PBEsol against HSE06": {"on_each_member's_sign": {"agree": 2, "disagree": 0}, "on_each_pair's_order": {"agree": 1, "disagree": 0}, "mean_difference": -1.12, "mean_absolute_difference_as_percent_of_the_mean_size": 6.2, "mean_absolute_difference_in_changes_between_members_as_percent_of_their_mean_size": 2.3}}}]}